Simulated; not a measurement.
{"material": "amorphous Si₄₂Y₃₀Al₂₈ oxynitride with 11% N", "family": "silicate, aluminate and oxynitride glasses", "design": {"Al": 28, "Mg": 0, "Sr": 0, "La": 0, "Y": 30, "Sc": 0, "Ta": 0, "Ti": 0, "nitrogen": 11}, "nominal_atomic_percent": {"Si": 16.02, "Y": 11.45, "Al": 10.68, "O": 55.04, "N": 6.8}, "method": "One small cell of this glass, which a learned potential quenched from the melt. r²SCAN in the DFT code relaxed the atoms without spin, in a cell whose volume the potential had set, and HSE06 was run on the result. A gap lies between a cell's highest filled and lowest empty levels at Γ, so tail and defect states count. The formation energy is from the elements' crystals and O₂ and N₂ molecules, with no correction. The quench is many orders of magnitude faster than any real melt's, and the glass has no hydrogen or pores, so a deposited film may be denser or lighter. This composition may crystallise, unmix or lose nitrogen when it is really melted.", "check_against_measurements": "None of these values has been checked against measurements.", "atoms_in_the_cell": {"Al": 9, "N": 6, "O": 44, "Si": 13, "Y": 9}, "shows_crystalline_order": false, "formation_energy_ev_per_atom": -3.025, "r2scan_gap_ev": 4.247, "hse06_gap_ev": 5.176, "relaxation": {"converged": true, "steps": 5, "energy_change_ev": -0.076, "largest_force_left_ev_per_angstrom": 0.038}, "structure_from_the_learned_potential": {"cubic_cell_side_angstrom": 10.148, "positions_angstrom": {"Al": [[9.513, 9.413, 5.055], [4.716, 1.753, 4.883], [5.574, 10.024, 9.464], [9.087, 1.509, 0.581], [6.494, 2.569, 0.588], [8.167, 7.907, 9.611], [0.115, 9.622, 8.382], [2.279, 0.062, 5.968], [9.032, 4.819, 3.144]], "N": [[9.768, 7.762, 8.583], [4.054, 9.476, 8.514], [0.996, 8.433, 2.197], [1.579, 9.421, 9.894], [9.932, 5.258, 7.24], [6.039, 1.775, 9.036]], "O": [[8.712, 2.882, 6.928], [2.866, 6.941, 7.988], [8.283, 3.046, 0.086], [4.539, 5.263, 3.104], [3.926, 3.499, 8.056], [0.088, 7.614, 5.745], [7.458, 5.101, 2.431], [4.025, 7.871, 3.167], [1.833, 4.802, 9.383], [5.512, 1.687, 6.472], [7.607, 6.168, 9.928], [0.872, 3.353, 5.602], [9.201, 0.641, 9.221], [0.353, 0.996, 1.589], [9.384, 9.873, 6.765], [8.71, 4.693, 4.893], [6.352, 6.893, 4.739], [8.538, 8.164, 1.173], [4.397, 3.533, 4.821], [2.46, 3.544, 2.91], [2.794, 0.435, 2.117], [5.067, 0.549, 3.549], [7.845, 6.916, 6.915], [9.357, 3.079, 2.94], [3.162, 8.673, 6.026], [5.244, 9.813, 1.088], [5.848, 6.893, 1.591], [7.007, 9.111, 8.988], [3.288, 6.244, 1.046], [2.884, 1.638, 9.688], [5.897, 4.338, 0.444], [8.95, 0.919, 4.258], [7.658, 1.406, 1.813], [3.013, 1.362, 5.134], [4.885, 2.212, 1.491], [9.917, 6.244, 2.689], [5.291, 7.474, 7.088], [8.719, 8.495, 3.665], [1.671, 0.305, 7.606], [1.096, 9.831, 4.712], [6.875, 9.223, 5.67], [2.621, 5.542, 4.884], [6.294, 4.057, 7.239], [6.868, 2.645, 4.062]], "Si": [[9.618, 3.988, 6.108], [3.848, 8.139, 7.451], [4.431, 0.732, 2.018], [8.136, 1.98, 3.334], [5.353, 2.769, 7.74], [3.349, 4.433, 3.92], [2.662, 0.227, 8.985], [6.746, 5.599, 1.064], [1.416, 9.868, 1.384], [6.608, 7.694, 6.157], [9.533, 6.935, 7.065], [4.322, 6.632, 2.194], [9.564, 7.845, 2.388]], "Y": [[1.641, 6.964, 9.907], [7.645, 0.806, 7.322], [2.214, 4.776, 7.226], [3.379, 3.633, 0.213], [6.352, 8.718, 3.352], [6.39, 4.637, 4.891], [1.147, 1.915, 3.777], [1.983, 7.669, 4.251], [8.059, 4.382, 8.535]]}}, "structure_relaxed_by_dft": {"cubic_cell_side_angstrom": 10.148, "positions_angstrom": {"Al": [[9.501, 9.419, 5.065], [4.707, 1.746, 4.9], [5.574, 10.024, 9.458], [9.104, 1.516, 0.581], [6.503, 2.566, 0.585], [8.177, 7.919, 9.613], [0.12, 9.627, 8.39], [2.274, 0.065, 5.975], [9.034, 4.845, 3.159]], "N": [[9.775, 7.769, 8.584], [4.067, 9.479, 8.5], [1.01, 8.451, 2.223], [1.59, 9.412, 9.907], [9.927, 5.257, 7.23], [6.038, 1.776, 9.042]], "O": [[8.708, 2.897, 6.935], [2.839, 6.966, 7.96], [8.294, 3.045, 0.072], [4.541, 5.231, 3.102], [3.914, 3.488, 8.041], [0.089, 7.615, 5.74], [7.469, 5.095, 2.413], [4.023, 7.837, 3.156], [1.834, 4.801, 9.351], [5.496, 1.665, 6.486], [7.628, 6.173, 9.937], [0.842, 3.355, 5.575], [9.199, 0.629, 9.231], [0.372, 1.008, 1.59], [9.379, 9.875, 6.777], [8.671, 4.695, 4.9], [6.35, 6.896, 4.735], [8.555, 8.182, 1.177], [4.379, 3.527, 4.845], [2.438, 3.546, 2.938], [2.81, 0.445, 2.116], [5.067, 0.543, 3.555], [7.846, 6.922, 6.908], [9.356, 3.104, 2.953], [3.173, 8.686, 6.012], [5.254, 9.824, 1.09], [5.823, 6.868, 1.572], [6.999, 9.1, 8.982], [3.267, 6.189, 1.056], [2.924, 1.612, 9.703], [5.915, 4.333, 0.416], [8.951, 0.938, 4.264], [7.678, 1.422, 1.818], [2.999, 1.376, 5.144], [4.893, 2.227, 1.51], [9.924, 6.267, 2.711], [5.294, 7.466, 7.08], [8.713, 8.51, 3.667], [1.675, 0.287, 7.62], [1.08, 9.851, 4.728], [6.871, 9.216, 5.663], [2.617, 5.542, 4.883], [6.281, 4.044, 7.223], [6.858, 2.636, 4.066]], "Si": [[9.599, 3.992, 6.1], [3.858, 8.146, 7.437], [4.443, 0.743, 2.021], [8.142, 1.996, 3.338], [5.347, 2.753, 7.743], [3.344, 4.427, 3.931], [2.671, 0.211, 8.99], [6.75, 5.595, 1.049], [1.435, 9.879, 1.388], [6.611, 7.687, 6.151], [9.537, 6.937, 7.067], [4.312, 6.59, 2.187], [9.574, 7.866, 2.4]], "Y": [[1.646, 6.964, 9.898], [7.664, 0.819, 7.338], [2.213, 4.775, 7.219], [3.39, 3.634, 0.169], [6.35, 8.699, 3.354], [6.371, 4.624, 4.873], [1.13, 1.915, 3.781], [1.979, 7.667, 4.265], [8.05, 4.388, 8.516]]}}, "run_times": ["a learned potential's quench at 7 K/ps in LAMMPS, 4 melts to a run, 4 runs (401 atoms): 3,252 to 3,910 s each on 4 vCPUs (AMD EPYC, Intel Xeon).", "a learned potential's quench of 6 small cells in LAMMPS (79 atoms): 222 s on 4 vCPUs (AMD EPYC).", "r²SCAN relaxation, 6 runs (76 to 81 atoms): 20 to 32 s each on 16 vCPUs (AMD EPYC, Intel Xeon).", "r²SCAN single point, 6 runs (76 to 81 atoms): 5 to 27 s each on 16 vCPUs (AMD EPYC, Intel Xeon).", "HSE06 single point, 6 runs (76 to 81 atoms): 13 to 36 s each on 16 vCPUs (AMD EPYC, Intel Xeon)."]}